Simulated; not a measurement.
{"formula": "LuAg(CO3)2", "space_group": "C2/c", "property": "effective masses", "method": {"name": "r²SCAN without spin–orbit coupling or phonons, as the bare bands' conductivity masses, averaged over each edge's carriers at 300 K", "program": "The DFT code and BoltzTraP2 26.3.1", "known_error": "We have no test on bands as narrow as its holes', whose masses depend strongly on the functional, and whose real carriers often hop as small polarons, while in our tests the electrons' masses of 12 semiconductors were 8% off HSE06's."}, "notes": ["A carrier's mass is the harmonic mean over directions.", "The distance to the next band is the least at one k-point, among the states within 0.1 eV of the edge.", "r²SCAN puts lutetium's filled 4f level too high, so it may form the valence top here or mix into it, where a real crystal's doesn't.", "Coordinates of k are in the reciprocal axes of the conventional cell.", "The remaining notes are on the crystal's structure and ground state.", "r²SCAN puts Cu's and Ag's filled d levels too high, so such a compound's gap is typically 0.8 to 1.5 eV too narrow, and can close."], "caution": "The crystal's structure or ground state is in some doubt; see the notes after the results.", "structure": {"cell": {"a": 9.411, "b": 8.167, "c": 7.068, "beta": 119.06}, "sites": [["Ag", "4e", 0, 0.0703, 0.25], ["Lu", "4e", 0, 0.5841, 0.25], ["C", "8f", 0.2374, 0.3615, 0.2746], ["O", "8f", 0.0904, 0.3742, 0.1126], ["O", "8f", 0.1551, 0.2204, 0.7391], ["O", "8f", 0.2378, 0.0572, 0.5558]], "relaxed_in": "r²SCAN", "starting_structure": "a guess, made by putting other elements into another crystal's structure, and relaxing or resizing it with learned potentials"}, "values": {"electron_mass_mₑ": 0.8, "electron_masses_by_direction_mₑ": {"at 15° from [101]": 0.6, "along b": 0.88, "at 3° from [10−1]": 1.1}, "electron_density_of_states_mass_mₑ": 0.81, "effective_density_of_conduction_states_at_300_K_per_cm3": 1.8e+19, "conduction_bottom_at": "Γ", "distance_to_the_next_conduction_band_eV": 1.66, "hole_mass_mₑ": 13, "hole_masses_by_direction_mₑ": {"at 9° from the normal to the ab plane": 8.1, "at 9° from a": 16, "along b": 21}, "hole_density_of_states_mass_mₑ": 15, "effective_density_of_valence_states_at_300_K_per_cm3": 1.5e+21, "valence_top_at": "near k = (0.08, 0, 0.18)", "distance_to_the_next_valence_band_eV": 0.0}, "ground_state": {"method": "r²SCAN", "program": "dft", "energy_above_hull_meV_per_atom": 0, "magnetic_order": "none"}, "notes_on_the_results": {"notes": ["The remaining notes are on the crystal's structure and ground state.", "The crystal's relaxation moved far from the starting structure."]}, "run_times": {"this_property": ["r²SCAN single point with band energies, 5 runs (20 atoms, 36 k-points): from 11 s (bands at 72 k-points) to 57 s (bands at 320 k-points) on 16 vCPUs (Intel Xeon), summing to 2.6 min.", "r²SCAN single point with band energies (20 atoms, 36 k-points, bands at 1 k-point): 15 s on 4 vCPUs (Intel Xeon).", "BoltzTraP2, band interpolation and Boltzmann transport (20 atoms, 3 bands, 483 irreducible k-points): 4 s on 4 vCPUs (Intel Xeon).", "Together these used 43 vCPU-minutes."]}}